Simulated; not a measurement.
{"property": "nucleation of a metal on a surface: a small cluster, flat against heaped", "metal": "Sb", "atoms": 3, "substrate": "Ta(110)", "series": ["Sb clusters on Ta(110), by the number of atoms", "Clusters of 3 atoms on Ta(110), by the metal", "Clusters of 3 Sb atoms, by the substrate"], "slab": "The slab was cut from the bulk crystal, and its lowest 48 atoms are held. Its cell has 96 atoms.", "method": "Plane-wave PAW DFT, with a dipole correction, a 3×3 k-mesh and 0.15 eV of Gaussian smearing, from which the energies are extrapolated to none. r²SCAN+rVV10 (cutoff 450 eV) chose the structures. RPBE (420 eV) and PBEsol (420 eV) relaxed those again wherever they give a value, with no wider search. Each of these has its own lattice constant. In the DFT code each final energy had a search for lower electronic states with collinear spins, which doesn't try every magnetic order. There is no spin–orbit, zero-point or thermal term, and no vibrations were calculated. The free atom is in each method's lowest state, which needn't be the real atom's.", "search": "The learned potentials PET-MAD-S v1.6.0 and PET-OMat-S v1.0.0 (with D3) relaxed 220 random, grown and altered starts, and any that split or came within 4.3 Å of its periodic image was dropped. r²SCAN+rVV10 at 450 eV on a 2×2 k-mesh shifted off Γ began to relax 9 of their low structures, and went on with 4, of which 2 had the full settings. A potential also chose some of the relaxations' steps, but every structure here ends on DFT's own forces (at most 0.06 eV/Å, or 0.08 in the other relaxed methods).", "definitions": "A cluster is heaped if an atom sits on top of others, or stands over 1.2 Å above one and clearly further from the slab, so an upright one counts. Any other is called flat, and can be tilted, puckered or even three-dimensional. Either may be a saddle. One under which a bond of the slab has parted counts apart, as reacted. Reactions, alloying and defects weren't searched for. But for their difference, the energies are of the lower of flat and heaped, and a positive binding is a gain.", "known_errors": "This method missed our own marks against measurements. In r²SCAN+rVV10, dimers' binding on metals had a median error of 47% (0.09 eV; always guessing the measured median gives 34%), too strong in 6 of 14, with the right sign in 10 of 11 changes over 0.1 eV. Lone atoms' binding, nearly all on metals, had a median error of 26% (0.53 eV; always guessing the measured median gives 15%), too strong in 21 of 26, with the right sign in 48 of 62 changes over 0.1 eV. Whether the flat cluster of six is the lower gave the observed wetting in 50 of 59 pairs, and wrongly said 'wets' in 9 and 'does not wet' in 0, while guessing that metals alone are wetted gets 50. No nitride, silica or passivated face was among these. A search of twice the effort from another seed, on 25 random pairs of this sort, ended over 0.1 eV lower for 8 of 129 structures and as much higher for 1 (by at most 1.2 eV, or 11% of that one's binding against free atoms). It found 6 forms that the first hadn't, and missed 3. With a denser mesh (and a metal one layer thicker) or a wider sheet, the binding per atom of 12 clusters of four against free atoms moved by at most 0.09 eV (2%). Heaped less flat moved by at most 0.11 eV (10% of its mean size), but for one case whose new search missed the lowest heap, by 2.0 eV.", "energies_eV": {"binding per atom, against lone adatoms": {"r²SCAN+rVV10": -0.01, "RPBE": -0.03, "PBEsol": 0.03}, "binding of the last atom, against a lone adatom": {"r²SCAN+rVV10": -0.01, "RPBE": -0.04, "PBEsol": 0.06}, "binding per atom, against free atoms": {"r²SCAN+rVV10": 4.71, "RPBE": 3.97, "PBEsol": 4.84}}, "agreement_on_the_sign": {"binding per atom, against lone adatoms": "too close to tell, as a value is within 0.04 eV of zero"}, "forms_not_found": {"heaped": "Of the heaped structures that r²SCAN+rVV10 followed, 2 became flat."}, "structures_in_r²SCAN+rVV10": {"surface_cell_ang": [[11.41, -8.07], [7.61, 10.76]], "flat": {"shape": "planar", "raised_atoms": 0, "distances_between_neighbours_ang": [3.1, 3.1], "each_atom's_nearest_in_the_slab_ang": ["Ta 2.79, Ta 2.91", "Ta 2.76, Ta 2.84, Ta 3.13", "Ta 2.76, Ta 2.84, Ta 3.13"], "heights_over_the_clean_slab's_highest_atom_but_H_ang": [2.31, 2.22, 2.22], "largest_move_of_a_slab_atom_but_H_ang": 0.15, "bader_charge_e": -1.54, "atoms'_Hirshfeld_moments_muB": [0.0, 0.0, 0.0], "moment_of_the_cell_muB": 0.0, "work_function_eV": 4.98, "binding_within_the_cluster_lifted_off_and_frozen_eV": 3.15, "binding_of_that_frozen_cluster_to_the_slab_eV": 10.99, "distance_to_its_periodic_image_ang": 9.2, "atoms_from_its_middle_ang": ["Sb -0.75 -1.07 0.06", "Sb 2.34 -0.85 -0.03", "Sb -1.58 1.92 -0.03"], "nearest_slab_atoms_ang": ["Ta -0.57 3.24 -2.24", "Ta 3.24 0.54 -2.24", "Ta -1.67 -2.35 -2.24", "Ta 1.21 -2.32 -2.19", "Ta -2.59 0.37 -2.19", "Ta 0.36 0.51 -2.12", "Ta 4.11 -2.24 -2.20", "Ta -3.48 3.13 -2.20"]}}, "lone_adatom": {"binding_against_the_free_atom_eV": {"r²SCAN+rVV10": 4.73, "RPBE": 4.0, "PBEsol": 4.81}, "in_r²SCAN+rVV10": {"each_atom's_nearest_in_the_slab_ang": ["Ta 2.76, Ta 2.76, Ta 3.11, Ta 3.11"], "heights_over_the_clean_slab's_highest_atom_but_H_ang": [2.12], "largest_move_of_a_slab_atom_but_H_ang": 0.13, "bader_charge_e": -0.7, "atoms'_Hirshfeld_moments_muB": [0.0], "moment_of_the_cell_muB": 0.0, "work_function_eV": 5.01}}, "free_atom's_unpaired_electrons": {"r²SCAN+rVV10": 3.0, "RPBE": 3.0, "PBEsol": 3.0}, "clean_slab_in_r²SCAN+rVV10": {"work_function_eV": 4.99}, "other_runs": "Those of the lone adatom, the clean slab and the other references are in this pair's record of two atoms, and each smaller cluster's in its own.", "run_times": ["search for a cluster's structures on the learned potential PET-MAD-S v1.6.0 (99 atoms): 380 s on 8 vCPUs (AMD EPYC).", "search for a cluster's structures on the learned potential PET-OMat-S v1.0.0 (99 atoms): 381 s on 8 vCPUs (AMD EPYC).", "r²SCAN+rVV10 points of a first look at a cluster (first steps chosen on PET-MAD-S v1.6.0, corrected to them), in the DFT code, 4 runs (99 atoms): 521 to 1,101 s each on 8 vCPUs (AMD EPYC 9755, Intel Xeon).", "r²SCAN+rVV10 points of a first look at a cluster (first steps chosen on PET-OMat-S v1.0.0, corrected to them), in the DFT code, 5 runs (99 atoms): 342 to 879 s each on 8 vCPUs (AMD EPYC, Intel Xeon).", "r²SCAN+rVV10 points that relax a cluster (first steps chosen on PET-MAD-S v1.6.0, corrected to them), in the DFT code (99 atoms): 2,230 s on 8 vCPUs (AMD EPYC 9755).", "r²SCAN+rVV10 points that relax a cluster (first steps chosen on PET-OMat-S v1.0.0, corrected to them), in the DFT code (99 atoms): 1,928 s on 8 vCPUs (AMD EPYC).", "r²SCAN+rVV10 points that relax a cluster, with the search for lower states (first steps chosen on PET-OMat-S v1.0.0, corrected to them), in the DFT code (99 atoms): 3,008 s on 32 vCPUs (Intel Xeon).", "r²SCAN+rVV10 points that relax a cluster, with the search for lower states (first steps chosen on PET-MAD-S v1.6.0, corrected to them), in the DFT code (99 atoms): 2,271 s on 32 vCPUs (AMD EPYC 9755).", "RPBE points that relax a cluster, with the search for lower states (first steps chosen on PET-OMat-S v1.0.0, corrected to them), in the DFT code (99 atoms): 338 s on 32 vCPUs (AMD EPYC).", "PBEsol points that relax a cluster, with the search for lower states (first steps chosen on PET-OMat-S v1.0.0, corrected to them), in the DFT code (99 atoms): 939 s on 32 vCPUs (Intel Xeon).", "r²SCAN+rVV10 single points of a cluster lifted off its slab, with the search for lower states, in the DFT code (3 atoms): 92 s on 8 vCPUs (AMD EPYC 9755)."]}